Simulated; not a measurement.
{"formula": "Ti3Ni7", "space_group": "P-1", "property": "orbital make-up of the electronic states", "method": {"name": "r²SCAN, with Löwdin's projections of the states", "program": "our DFT code", "known_error": "In our tests on 61 crystals, our DFT code and VASP agreed within 0.05 eV on a centre and 1 point on a share nine times in ten, but another choice of orbitals often changes a share by 10 to 60% of itself, and typically moves a centre by 0.1 eV, or by 0.3 for an early metal's d and 0.7 for a metal's p."}, "notes": ["Our DFT code projects the states on free atoms' orbitals, made orthogonal by Löwdin's method, and our own script averages over energy, so counts and shares are approximate.", "A shell's centre is the mean energy of the middle 80% of its filled states, over all its element's atoms, and its marks are the means around their 10% and 90% points. Its count includes its share of the bonds, so a formally empty shell has one too.", "Energies are from the Fermi level, and states are counted down to −12 eV, or −17 for Ti 3d. A shell may have gaps between its marks, so its centre is a mean and needn't be a level. Weight in a distant band can pull a mark far out, and the centre too.", "Densities of states are of both spins, and are converged to about 5%, except beside narrow peaks and in dips. Those at the Fermi level are averaged over about 0.1 eV, so beside a steep edge they take in its tail.", "The rest of the states lies in shells that aren't named, such as most elements' outer s, or in no orbital, as between the atoms. Most metals' empty p shells aren't projected on, so their neighbours' counts and shares take in part of that weight."], "values": {"filled_shells": {"Ti 3d": {"electrons_per_atom": 2.9, "centre_eV": -2.52, "lower_mark_eV": -4.5, "upper_mark_eV": -0.5}, "Ni 3d": {"electrons_per_atom": 8.8, "centre_eV": -2.26, "lower_mark_eV": -3.8, "upper_mark_eV": -0.9}}, "states_at_the_fermi_level_per_eV_per_atom": 0.71, "mean_states_per_eV_per_atom_in_ranges_from_the_fermi_level": {"−1.5 to 0 eV": 1.45, "−0.3 to 0 eV": 0.68, "0 to 0.3 eV": 0.76, "0 to 1.5 eV": 0.83}, "shares_at_the_fermi_level_percent": {"Ni 3d": 46, "Ti 3d": 37, "the rest": 17}, "states_at_the_fermi_level_per_eV_per_atom_of_its_element": {"Ti 3d": 0.89, "Ni 3d": 0.47}}, "structure": {"cell": {"a": 6.218, "b": 6.313, "c": 7.374, "alpha": 103.89, "beta": 104.61, "gamma": 113.17}, "sites": [["Ti", "2i", 0.0024, 0.2276, 0.3621], ["Ti", "2i", 0.3508, 0.4776, 0.1284], ["Ti", "2i", 0.3984, 0.0464, 0.2772], ["Ni", "1a", 0, 0, 0], ["Ni", "1h", 0.5, 0.5, 0.5], ["Ni", "2i", 0.0599, 0.203, 0.77], ["Ni", "2i", 0.1179, 0.6743, 0.9617], ["Ni", "2i", 0.2248, 0.6756, 0.3919], ["Ni", "2i", 0.2663, 0.5666, 0.7069], ["Ni", "2i", 0.3112, 0.128, 0.5859], ["Ni", "2i", 0.3942, 0.113, 0.9397]], "relaxed_in": "r²SCAN", "starting_structure": "a guess, made by putting other elements into another crystal's structure, and relaxing or resizing it with learned potentials"}, "ground_state": {"method": "r²SCAN", "program": "our DFT code", "energy_above_hull_meV_per_atom": 42, "magnetic_order": "none"}, "notes_on_the_results": {"notes": ["Within 1.5 eV of the Fermi level the density of states, per eV and atom and averaged over about 0.1 eV, is highest (2.54) at −1.25 eV. Within 1.5 eV of the Fermi level it is lowest (0.67) at −0.15 eV."]}, "run_times": {"this_property": ["Our DFT code, r²SCAN single point with density of states (20 atoms, 294 k-points, 1,560-point k-mesh for the density of states): 5.5 min on 16 vCPUs (AMD EPYC)."]}}